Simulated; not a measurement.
{"property": "nucleation of a metal on a surface: a small cluster", "metal": "Mo", "atoms": 3, "substrate": "Si(100)-(2×1), with one H on each dimer atom", "series": ["Mo clusters on Si(100)-(2×1), with one H on each dimer atom, by the number of atoms", "Clusters of 3 atoms on Si(100)-(2×1), with one H on each dimer atom, by the metal", "Clusters of 3 Mo atoms, by the substrate"], "slab": "The slab was cut from the bulk crystal, with 7 atomic layers and an H-capped back. The lowest 2 layers and their H are held. Its cell has 80 atoms. This is the flat monohydride, whereas a wafer that was last cleaned in HF is rougher and richer in H.", "method": "Plane-wave PAW DFT, with a dipole correction, a 2×2 k-mesh shifted off Γ and 0.03 eV of Gaussian smearing, from which the energies are extrapolated to none. r²SCAN+rVV10 (cutoff 510 eV) chose the structures. PBEsol (510 eV) and rev-vdW-DF2 (510 eV) relaxed those again wherever they give a value, with no wider search. All are on r²SCAN+rVV10's lattice. In the DFT code each final energy had a search for lower electronic states with collinear spins, which doesn't try every magnetic order. There is no spin–orbit, zero-point or thermal term, and no vibrations were calculated. The free atom is in each method's lowest state, which needn't be the real atom's.", "search": "The learned potentials PET-MAD-S v1.6.0 and PET-OMat-S v1.0.0 (with D3) and a third one relaxed 594 random, grown and altered starts, some of them as deep as the lone adatom, and any that split or came within 4.3 Å of its periodic image was dropped. r²SCAN+rVV10 at 450 eV on a 1×1 k-mesh shifted off Γ began to relax 20 of their low structures, and went on with 6, of which 2 had the full settings. A potential also chose some of the relaxations' steps, but every structure here ends on DFT's own forces (at most 0.06 eV/Å, or 0.08 in the other relaxed methods). The lone adatom was relaxed from a structure that another search had found.", "definitions": "On the learned potentials most of this metal's clusters break bonds of this surface, so flat and heaped ones aren't compared. The energies are of the lowest structure that was met by relaxing clusters onto the surface, and include any reaction, so the binding against free atoms is only a lower bound. A positive binding is a gain.", "known_errors": "This method missed our own marks against measurements. In r²SCAN+rVV10, dimers' binding on metals had a median error of 47% (0.09 eV; always guessing the measured median gives 34%), too strong in 6 of 14, with the right sign in 10 of 11 changes over 0.1 eV. Lone atoms' binding, nearly all on metals, had a median error of 26% (0.53 eV; always guessing the measured median gives 15%), too strong in 21 of 26, with the right sign in 48 of 62 changes over 0.1 eV. Whether the flat cluster of six is the lower gave the observed wetting in 50 of 59 pairs, and wrongly said 'wets' in 9 and 'does not wet' in 0, while guessing that metals alone are wetted gets 50. No nitride, silica or passivated face was among these. A search of twice the effort from another seed, on 5 random pairs of this sort, ended over 0.1 eV lower for 3 of 10 structures and as much higher for 1 (by at most 0.6 eV, or 4% of that one's binding against free atoms).", "doubts": ["Some of these results are doubtful; see the notes after them."], "energies_eV": {"binding per atom, against lone adatoms": {"r²SCAN+rVV10": 0.34, "PBEsol": 0.32, "rev-vdW-DF2": 0.51}, "energy per atom over the bulk metal": {"r²SCAN+rVV10": 2.23, "PBEsol": 1.92, "rev-vdW-DF2": 2.12}, "binding per atom, against free atoms": {"r²SCAN+rVV10": 3.76, "PBEsol": 5.2, "rev-vdW-DF2": 4.64}}, "agreement_on_the_sign": {"binding per atom, against lone adatoms": "all 3 methods agree"}, "structures_in_r²SCAN+rVV10": {"surface_cell_ang": [[10.87, 0.0], [0.0, 10.87]], "lowest": {"shape": "planar", "distances_between_neighbours_ang": [2.37, 2.48, 2.5], "each_atom's_nearest_in_the_slab_ang": ["H 1.91, H 1.91, Si 2.51, Si 2.54, Si 2.62", "H 1.72, Si 2.61, Si 2.65, Si 2.69, Si 2.75, Si 2.76", "H 1.84, H 1.91, H 1.93, Si 2.56, Si 2.62, Si 2.67"], "heights_over_the_clean_slab's_highest_atom_but_H_ang": [1.12, -0.52, 1.16], "slab_bonds_parted": {"H–Si": 3}, "largest_move_of_a_slab_atom_but_H_ang": 0.29, "bader_charge_e": 2.02, "atoms'_Hirshfeld_moments_muB": [0.0, 0.0, 0.0], "moment_of_the_cell_muB": 0.0, "highest_filled_and_lowest_empty_level_on_the_mesh_from_the_vacuum_eV": [-4.6, -4.11], "binding_within_the_cluster_lifted_off_and_frozen_eV": 3.39, "binding_of_that_frozen_cluster_to_the_slab_eV": 7.87, "distance_to_its_periodic_image_ang": 9.2, "atoms_from_its_middle_ang": ["Mo -0.50 1.18 0.53", "Mo -0.67 -0.67 -1.11", "Mo 1.17 -0.51 0.58"], "nearest_slab_atoms_ang": ["H -1.61 -1.69 -0.09", "H 1.35 1.26 1.02", "H -0.18 -0.14 1.88", "H 0.84 -2.37 0.99", "Si -2.84 0.83 -0.30", "Si -0.07 3.47 -0.49", "Si 3.49 -0.13 -0.42", "Si -1.00 1.78 -1.97", "Si 0.92 -2.85 -0.60", "Si 1.82 -0.98 -1.97", "Si 0.43 0.41 -3.32", "Si -2.34 -2.35 -3.02", "Si -3.74 -0.87 -1.72", "Si -0.92 -3.82 -1.73"]}}, "lone_adatom": {"binding_against_the_free_atom_eV": {"r²SCAN+rVV10": 3.42, "PBEsol": 4.87, "rev-vdW-DF2": 4.13}, "in_r²SCAN+rVV10": {"each_atom's_nearest_in_the_slab_ang": ["Si 2.34, Si 2.34, Si 2.37, Si 2.37"], "heights_over_the_clean_slab's_highest_atom_but_H_ang": [-1.39], "slab_bonds_parted": {"Si–Si": 1}, "largest_move_of_a_slab_atom_but_H_ang": 0.57, "atoms'_Hirshfeld_moments_muB": [0.0], "moment_of_the_cell_muB": 0.0, "highest_filled_and_lowest_empty_level_on_the_mesh_from_the_vacuum_eV": [-4.47, -3.83]}}, "free_atom's_unpaired_electrons": {"r²SCAN+rVV10": 6.0, "PBEsol": 6.0, "rev-vdW-DF2": 6.0, "HSE06+D3(BJ)": 6.0}, "bulk_metal_cohesive_energy_eV": {"r²SCAN+rVV10": 5.99, "PBEsol": 7.12, "rev-vdW-DF2": 6.76}, "clean_slab_in_r²SCAN+rVV10": {"band_edges_from_the_vacuum_on_a_2x2_mesh_through_Gamma_eV": [-5.19, -3.77]}, "other_runs": "Those of the lone adatom, the clean slab and the other references are in this pair's record of two atoms, and each smaller cluster's in its own.", "notes_on_the_results": {"doubts": ["The lone adatom lies 1.4 Å below the slab's highest atom but H, and so in the surface or a hollow of it.", "An atom of the lowest cluster of 2 lies 1.3 Å below the slab's highest atom but H, and so in the surface or a hollow of it.", "In r²SCAN+rVV10 the lone adatom has sunk into the surface, while 2 of the 3 atoms of the cluster that the energies use lie over 1.5 Å higher. So its bindings against lone adatoms include the cost of bringing those up, and don't say how atoms bind when they meet on top of the surface.", "On the learned potentials, bonds of the slab parted under 100% of the clusters of four that were let down on it. Such structures are many, so a lower one may well have been missed, for the lone adatom too."]}, "run_times": ["relaxations with a learned potential, and not DFT, 2 runs (83 atoms): 13 to 16 s each on one shared H100.", "search for a cluster's structures on the learned potential PET-MAD-S v1.6.0 (83 atoms): 1,853 s on 8 vCPUs (AMD EPYC).", "search for a cluster's structures on the learned potential PET-OMat-S v1.0.0 (83 atoms): 894 s on 8 vCPUs (AMD EPYC).", "r²SCAN+rVV10 points of a first look at a cluster, in the DFT code, 5 runs (83 atoms): 169 to 271 s each on 8 vCPUs (AMD EPYC).", "r²SCAN+rVV10 points of a first look at a cluster (first steps chosen on PET-MAD-S v1.6.0, corrected to them), in the DFT code, 3 runs (83 atoms): 213 to 286 s each on 8 vCPUs (AMD EPYC).", "r²SCAN+rVV10 points of a first look at a cluster (first steps chosen on PET-OMat-S v1.0.0, corrected to them), in the DFT code, 4 runs (83 atoms): 141 to 301 s each on 8 vCPUs (AMD EPYC).", "r²SCAN+rVV10 points that relax a cluster (first steps chosen on PET-OMat-S v1.0.0, corrected to them), in the DFT code (83 atoms): 108 s on 8 vCPUs (AMD EPYC).", "r²SCAN+rVV10 points that relax a cluster, in the DFT code, 2 runs (83 atoms): 62 to 268 s each on 8 vCPUs (AMD EPYC).", "r²SCAN+rVV10 points that relax a cluster (first steps chosen on PET-MAD-S v1.6.0, corrected to them), in the DFT code (83 atoms): 96 s on 8 vCPUs (AMD EPYC).", "r²SCAN+rVV10 points that relax a cluster, with the search for lower states (first steps chosen on PET-OMat-S v1.0.0, corrected to them), in the DFT code (83 atoms): 411 s on 16 vCPUs (AMD EPYC).", "r²SCAN+rVV10 points that relax a cluster, with the search for lower states, in the DFT code (83 atoms): 601 s on 16 vCPUs (AMD EPYC).", "search for a cluster's structures at the lone adatom's depth, on the learned potential PET-MAD-S v1.6.0, 3 runs (83 atoms): 73 to 120 s each on 16 vCPUs (Intel Xeon).", "search for a cluster's structures at the lone adatom's depth, on the learned potential PET-OMat-S v1.0.0, 3 runs (83 atoms): 67 to 86 s each on 16 vCPUs (AMD EPYC, Intel Xeon).", "r²SCAN+rVV10 points of a first look at a cluster (first steps chosen on PET-MAD-S v1.6.0, corrected to them), in the DFT code, 4 runs (83 atoms): 30 to 43 s each on one H100.", "r²SCAN+rVV10 points of a first look at a cluster (first steps chosen on PET-OMat-S v1.0.0, corrected to them), in the DFT code, 4 runs (83 atoms): 20 to 45 s each on one H100.", "r²SCAN+rVV10 points that relax a cluster (first steps chosen on PET-MAD-S v1.6.0, corrected to them), in the DFT code (83 atoms): 27 s on one H100.", "r²SCAN+rVV10 points that relax a cluster (first steps chosen on PET-OMat-S v1.0.0, corrected to them), in the DFT code (83 atoms): 19 s on one H100.", "PBEsol points that relax a cluster, with the search for lower states (first steps chosen on PET-OMat-S v1.0.0, corrected to them), in the DFT code (83 atoms): 163 s on 16 vCPUs (AMD EPYC).", "rev-vdW-DF2 points that relax a cluster, with the search for lower states (first steps chosen on PET-OMat-S v1.0.0, corrected to them), in the DFT code (83 atoms): 182 s on 16 vCPUs (AMD EPYC).", "r²SCAN+rVV10 single points of a cluster lifted off its slab, with the search for lower states, in the DFT code (3 atoms): 287 s on 8 vCPUs (AMD EPYC).", "r²SCAN+rVV10 points that relax a cluster, with the search for lower states, in the DFT code (83 atoms): 26 s on one H100."]}